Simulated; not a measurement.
{"property": "segregation of a dopant, solute or vacancy to a planar fault", "host": "GaAs", "host_structure": "zinc-blende", "fault": "antiphase boundary on (1 1 0)", "guest": "interstitial Li, at a charge of +1", "series": ["Interstitials at the antiphase boundary on (1 1 0) in zinc-blende GaAs"], "definition": "A segregation energy is that of the cell with the guest at a site, less that with it at the reference, 9.0 Å from the fault's middle. A negative one means that the fault binds the guest. The two elements change places across the boundary, so that as built like atoms bond, as many of each. As the clean fault relaxed, its two sides moved 0.3 Å sideways from the ideal structure's. The cell has a uniform background of opposite charge, and no free carriers. The record is for this charge alone, which needn't be the stable one.", "method": "r²SCAN in VASP 6.6.1, with plane waves and PAW, in a fixed periodic cell of 216 sites, in which the faults lie 18 Å apart and the guest 11.3 Å from its images. The learned potential PET-MAD, which knows no charge, relaxed 37 starts, in the empty spheres and bonds near the fault and far from it. r²SCAN relaxed every atom from 23 starts, among them the potential's lowest forms, shaken and without symmetry. It took the PAW files As, Ga and Li_sv, and our own optimiser moved the atoms. Any Bader charges are critic2's, on VASP's grid, and any moments are within the PAW spheres. The plane waves had a cutoff of 520 eV, with Gaussian smearing of 0.01 eV, and energies are taken to zero width. The k-mesh was 2×2×1, shifted off Γ. Each final structure was run with and without spin, unless it had closed shells and a gap of over 0.4 eV, and the lower state kept. HSE06 and PBEsol repeated the main sites as single points on r²SCAN's structures, at 520 and 520 eV. The structures were scaled by 1.002 for PBEsol, which brings the pure host to that functional's own volume. HSE06 began from r²SCAN's spin, at the one k-point (¼, ¼, ¼) and with a coarser grid for the orbitals, and its energies add r²SCAN's change from those to its own mesh and grid. There is no spin–orbit coupling, and no vibration or temperature. Neighbours are listed out to 3.00 Å, or to 1.22 times the nearest one's distance if that is more. The clean fault's and the perfect crystal's values are from smaller cells, with their own meshes and cutoffs. VASP's warning BRMIX is harmless where it comes from starting a charged cell with neutral atoms' densities.", "known_errors": "No segregation energy has been checked against a measurement. Wider or longer cells moved ten guests' energies by 0.003 eV (3%) on average, and at most by 0.019. A search with about three times the starts, and harder shakes, changed one of 32 cases drawn at random by over 0.01 eV: an interstitial H, by 0.08. None of those guests had a lone pair. Any checks and tests that are quoted were made in another program, our DFT code, on like cells. On 33 cases in semiconductors, the two programs' segregation energies differed on average by 0.005 eV (2%) in r²SCAN and 0.004 (2%) in HSE06, and at most by 0.04 of 1.5 eV.", "segregation_energy_on_the_lowest_site_found_in_the_fault's_own_layers_eV": {"r2SCAN": 0.04, "HSE06": 0.045, "PBEsol": 0.038}, "agreement": "The methods agree on the sign. They span 0.007, or 17% of their mean size.", "lowest_site_near_the_fault": {"height_ang": -5.04, "segregation_energy_eV": {"r2SCAN": -0.015, "HSE06": -0.013, "PBEsol": -0.014}}, "sites": [{"height_ang": 0.98, "segregation_energy_eV": {"r2SCAN": 0.077}, "r2SCAN": {"neighbours_ang": "2 Ga at 2.557, 1 Ga at 2.584, 1 As at 2.597, 2 Ga at 2.830, 1 As at 2.836, 1 As at 2.848, 2 As at 2.873", "bader_charge_e": 0.9, "gap_on_a_mesh_that_misses_the_band_edges_eV": 1.12}}, {"height_ang": -1.03, "segregation_energy_eV": {"r2SCAN": 0.04, "HSE06": 0.045, "PBEsol": 0.038}, "r2SCAN": {"neighbours_ang": "1 Ga at 2.512, 2 As at 2.516, 1 As at 2.534, 1 Ga at 2.824, 2 Ga at 2.893, 2 As at 2.910, 1 Ga at 2.944", "bader_charge_e": 0.9, "gap_on_a_mesh_that_misses_the_band_edges_eV": 1.12}}, {"height_ang": -2.99, "segregation_energy_eV": {"r2SCAN": 0.069}, "r2SCAN": {"neighbours_ang": "1 Ga at 2.601, 1 Ga at 2.607, 1 Ga at 2.624, 1 Ga at 2.649, 1 As at 2.793, 1 As at 2.800, 1 As at 2.805, 1 As at 2.850, 2 As at 2.857", "bader_charge_e": 0.9, "gap_on_a_mesh_that_misses_the_band_edges_eV": 1.14}}, {"height_ang": -3.05, "segregation_energy_eV": {"r2SCAN": 0.121}, "r2SCAN": {"neighbours_ang": "3 As at 2.486, 1 As at 2.494, 1 Ga at 2.867, 2 Ga at 2.890, 1 Ga at 2.921, 2 Ga at 2.952", "bader_charge_e": 0.9, "gap_on_a_mesh_that_misses_the_band_edges_eV": 1.15}}, {"height_ang": -5.04, "segregation_energy_eV": {"r2SCAN": -0.015, "HSE06": -0.013, "PBEsol": -0.014}, "r2SCAN": {"neighbours_ang": "1 As at 2.492, 1 As at 2.497, 2 As at 2.508, 1 Ga at 2.868, 2 Ga at 2.887, 3 Ga at 2.910", "bader_charge_e": 0.9, "gap_on_a_mesh_that_misses_the_band_edges_eV": 1.21}}, {"height_ang": -5.04, "segregation_energy_eV": {"r2SCAN": 0.14}, "r2SCAN": {"neighbours_ang": "3 Ga at 2.586, 1 Ga at 2.590, 1 As at 2.812, 2 As at 2.821, 2 As at 2.837, 1 As at 2.850", "bader_charge_e": 0.9, "gap_on_a_mesh_that_misses_the_band_edges_eV": 1.2}}, {"height_ang": -7.06, "segregation_energy_eV": {"r2SCAN": 0.007}, "r2SCAN": {"neighbours_ang": "1 As at 2.495, 2 As at 2.500, 1 As at 2.521, 3 Ga at 2.887, 2 Ga at 2.894, 1 Ga at 2.897", "bader_charge_e": 0.9, "gap_on_a_mesh_that_misses_the_band_edges_eV": 1.25}}, {"height_ang": 9.04, "role": "the reference", "stands_at_eV": 0.0, "r2SCAN": {"neighbours_ang": "1 As at 2.494, 2 As at 2.501, 1 As at 2.504, 1 Ga at 2.877, 4 Ga at 2.900, 1 Ga at 2.903", "bader_charge_e": 0.9, "gap_on_a_mesh_that_misses_the_band_edges_eV": 1.3}}, {"height_ang": -9.04, "segregation_energy_eV": {"r2SCAN": 0.129}, "r2SCAN": {"neighbours_ang": "1 Ga at 2.583, 1 Ga at 2.590, 2 Ga at 2.595, 1 As at 2.802, 2 As at 2.827, 2 As at 2.833, 1 As at 2.860", "bader_charge_e": 0.9, "gap_on_a_mesh_that_misses_the_band_edges_eV": 1.29}}], "clean_fault_r2SCAN": {"energy_mJ_per_m2": 497, "expansion_along_the_normal_ang": 0.044, "volume_for_each_site_ang3": 22.86}, "perfect_crystal_r2SCAN": {"space_group": "F-43m (216)", "unstrained_cell_to_which_the_indices_refer": {"a_ang": 5.672, "b_ang": 5.672, "c_ang": 5.672, "alpha": 90.0, "beta": 90.0, "gamma": 90.0}, "bulk_modulus_at_fixed_shape_and_sites_GPa": 74, "unstrained_gap_on_its_own_denser_mesh_eV": 0.98}, "structures_r2SCAN": {"about": "The atoms are those nearest the guest, in Å from it, with z along the fault's normal.", "cell_ang": [[0.0, 11.344, 0.0], [-12.032, 0.0, 0.0], [0.0, 0.0, 36.183]], "at_a_height_of_-1.03_ang": ["Li 0.000 0.000 0.000", "Ga -0.002 1.381 2.099", "As 2.046 -1.464 -0.024", "As -2.048 -1.463 -0.023", "As -0.001 1.510 -2.035", "Ga -0.002 2.823 0.097", "Ga 2.050 0.083 -2.040", "Ga -2.052 0.083 -2.040", "As 2.006 -0.168 2.099", "As -2.009 -0.167 2.100", "Ga -0.001 -2.943 0.084"], "at_the_reference": ["Li 0.000 0.000 0.000", "As -0.001 -1.437 -2.038", "As -0.001 -1.435 2.046", "As 2.039 1.451 0.003", "As -2.041 1.450 0.003", "Ga -0.001 -2.877 0.005", "Ga 2.042 0.011 -2.056", "Ga -2.045 0.011 -2.055", "Ga -0.001 2.901 0.002", "Ga 2.042 0.012 2.062", "Ga -2.044 0.011 2.061"]}, "run_times": ["r²SCAN relaxation of the perfect crystal, in VASP (2 atoms): 119 s on 16 vCPUs (AMD EPYC).", "a search of a boundary's structures on the learned potential PET-MAD (36 atoms): 44 s on 16 vCPUs (AMD EPYC).", "r²SCAN relaxation of a fault, with single points of it and of the perfect crystal, in VASP (36 atoms): 2,932 s on 32 vCPUs (AMD EPYC).", "a search of a guest's sites and forms on the learned potential PET-MAD (216 atoms): 272 s on 16 vCPUs (AMD EPYC).", "r²SCAN runs of the wide cell without a guest, in VASP, 2 runs (216 atoms): 606 to 3,442 s each on 32 vCPUs (AMD EPYC, Intel Xeon).", "r²SCAN relaxation and single point of a guest at one site, in VASP, 23 runs (217 atoms): 3,271 to 13,266 s each on 32 vCPUs (AMD EPYC, Intel Xeon).", "HSE06 single points on r²SCAN's structures, in VASP, 3 runs (217 atoms): 5,217 to 6,679 s each on 32 vCPUs (AMD EPYC).", "PBEsol search for the perfect crystal's volume, in VASP (2 atoms): 22 s on 16 vCPUs (Intel Xeon).", "PBEsol single points on r²SCAN's structures, in VASP, 3 runs (217 atoms): 484 to 526 s each on 32 vCPUs (AMD EPYC)."]}